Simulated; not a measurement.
{"property": "binding of a point defect to a dislocation", "host": "Pt", "host_structure": "fcc", "dislocation": "1/2⟨110⟩ edge dislocation", "burgers_vector": "1/2⟨110⟩, 2.77 Å long", "line": "⟨112⟩", "glide_plane": "{111}", "defect": "V in place of Pt", "series": ["Substitutes for Pt, and its vacancy, at the 1/2⟨110⟩ edge dislocation in Pt, by defect", "V in place of Pt at the dislocations of Pt, by dislocation", "Substitutional V at the 1/2⟨110⟩ edge dislocation in fcc elements, by host"], "definition": "The defect's energy in the perfect crystal less that at its best place found at the core, each over the same cell without it, so that a positive value means attraction. The defect is defined by the atoms added and removed, and may take any shape.", "cell": "A periodic cell of 744 atoms, 9.6 Å long along the line, has two straight dislocations of opposite sign. Each lies 25 Å from the nearest other, and the cell was strained to cancel its mean normal stresses across the line, which leaves shear stresses of up to 0.5 GPa. Like dislocations repeat every 43 Å on a glide plane, which makes a split or spread core narrower than a lone one. One dislocation takes the defect.", "method": "Plane-wave PAW DFT in our DFT code, at 0 K, with no vibrations or spin–orbit coupling. Every run has a cutoff of 330 eV (the middle of its fade, and below the program's default for many elements), with our DFT code's larger frozen core for Pt, and Gaussian smearing of 0.25 eV. PBEsol relaxed the structures, at its own lattice. The values in r²SCAN and RPBE are single points on those, scaled to each one's own volume. Each supercell's energy follows our DFT code's search for lower electronic states, magnetic ones included. The reference is a perfect supercell of 288 atoms with the same length along the line. Forces are under 0.02 eV/Å, with the atoms over 11 Å across the line from the defect held, on a 1×1×2 k-mesh that is shifted by a quarter step. Half-shifted meshes of 1×2×6 and 3×3×7 in the two cells, run from the same moments with no new search, change PBEsol's binding by +0.00 eV, which is added to each method's value. They also decide between places within 0.08 eV.", "search": "At the core the learned potential PET-OMat made 47 relaxations, from unlike sites and from random leaps. DFT relaxed 6 structures: the lowest of those and some sites picked for their strain or bonding. The perfect crystal was searched likewise, with 1 in DFT.", "known_errors": "This kind of calculation narrowly missed its check against measurements. r²SCAN gave 9 of 13 bindings within a factor of 1.5 (median error 18%), while H in Al, N in Fe, O in Ta and Ag in Al were 36 to 70% too weak. Differences between like cases had 13 of 16 signs right, but a median error of 53%, where 50% was allowed. That covers only the hosts Al, Fe, Ni, Cu, Ag, Ta and W. In a test with embedded-atom potentials, this cell bound a vacancy 16% more strongly in Al and 26% more strongly in Cu than a cell over twice as wide. In 5 DFT repeats, a line at least half as long again changed the binding by 0.015 eV (3%) on average. In 11 random cases, a search twice as wide and from another seed changed none by over 0.03 eV (3%). On nine bindings in Al, Cu, Mo and W, eight of them in smaller cells, r²SCAN in VASP differed by 0.012 eV (2%) on average, and by at most 0.035 eV (9%). On 27 in Al, Nb and Ta it differed by 0.029 eV (4%) on average, and most for Fe, whose moments differed too: by 0.12 eV (14%) in Ta, and by 0.23 eV in Nb, where our DFT code found no binding. In 58 tests of r²SCAN, PBEsol and RPBE on small cells, these settings gave forces within 0.5% of those at 600 eV with the default cores.", "doubts": ["Some of these results are doubtful; see the notes after them."], "binding_energy_eV": {"PBEsol": -0.08, "r²SCAN": -0.12, "RPBE": -0.08}, "agreement": "All find repulsion. They span 0.04 eV, or 43% of their mean size.", "by_place": {"about": "PBEsol's binding at each unlike place that it relaxed, on the relaxations' mesh, plus the finer meshes' change of the best place's binding. So the other rows can be 0.1 eV off.", "columns": ["x from the core's middle (Å)", "y", "the clean site's volume (% over the crystal's)", "nearest atoms", "binding (eV)"], "rows": [[-0.5, -3.3, -0.8, "12 Pt at 2.64–2.81 Å", -0.08], [7.8, -12.2, -0.1, "12 Pt at 2.70–2.73 Å", -0.03, "between the dislocations"], [-4.5, -3.2, -1.2, "12 Pt at 2.63–2.75 Å", -0.1], [-3.1, -1.0, -1.6, "11 Pt at 2.55–2.77 Å", -0.18], [3.5, -1.0, -1.5, "11 Pt at 2.56–2.77 Å", -0.19], [-0.5, 1.3, 8.3, "12 Pt at 2.59–3.01 Å", -0.22]]}, "structures_in_PBEsol": {"about": "Of the main states. Atoms are given in Å from the guest, with z along the line, and at the core y normal to {111}. The crystal's nearest neighbours are 2.77 Å apart. A Löwdin charge depends on its basis, and suits only a comparison of the two places.", "clean_core": {"atoms_unlike_the_crystal's_by_common_neighbour_analysis_in_4.80_ang_of_line": {"hcp": 6, "other": 8}}, "at_the_core": {"ang_from_the_core's_middle": 3.3, "side": "the extra half-plane's (compressed)", "clean_site's_Voronoi_volume_percent_over_the_crystal's": -0.8, "nearest_atoms": "12 Pt at 2.64–2.81 Å", "ang_off_its_site": 0.01, "host_atoms_that_moved_over_0.3_bonds": 0, "Lowdin_charge_e": 0.36, "moment_added_to_the_cell_muB": 0.0, "atoms": ["V 0.00 0.00 0.00", "Pt 2.64 0.01 0.00", "Pt -2.64 0.04 0.01", "Pt 1.33 0.01 2.34", "Pt -1.33 0.02 2.35", "Pt -1.34 -2.22 -0.76", "Pt 1.33 -2.24 -0.77", "Pt -1.33 0.00 -2.36", "Pt -1.29 2.28 0.71", "Pt 1.33 -0.02 -2.37", "Pt 1.32 2.28 0.70", "Pt -0.01 -2.22 1.59", "Pt 0.01 2.27 -1.66", "Pt -2.60 2.36 -1.64", "Pt 2.62 2.33 -1.66", "Pt 0.01 2.35 3.11", "Pt -2.73 -2.25 1.64", "Pt 2.71 -2.28 1.64", "Pt -0.01 -2.30 -3.20"]}, "in_the_perfect_crystal": {"nearest_atoms": "12 Pt at 2.71–2.72 Å", "ang_off_its_site": 0.0, "host_atoms_that_moved_over_0.3_bonds": 0, "Lowdin_charge_e": 0.36, "moment_added_to_the_cell_muB": 0.0, "atoms": ["V 0.00 0.00 0.00", "Pt 0.00 2.21 -1.56", "Pt 0.00 -2.21 1.56", "Pt 2.71 0.00 0.00", "Pt -2.71 0.00 0.00", "Pt -1.36 2.21 0.79", "Pt 1.36 2.21 0.79", "Pt 1.36 -2.21 -0.79", "Pt -1.36 -2.21 -0.79", "Pt 1.36 0.00 -2.35", "Pt -1.36 0.00 2.35", "Pt -1.36 0.00 -2.36", "Pt 1.36 0.00 2.36", "Pt 2.78 2.27 -1.60", "Pt -2.78 2.27 -1.60", "Pt -2.78 -2.27 1.60", "Pt 2.78 -2.27 1.60", "Pt 0.00 -2.26 -3.22", "Pt 0.00 2.26 3.22"]}}, "notes_on_the_results": {"doubts": ["The defect is hardly bound or is repelled, so the value is only that of the best place tried, 3 Å from the core's middle, and would tend to zero farther out."]}, "run_times": ["PBEsol relaxation of the host alone in the dipole's cell, with a search for lower electronic states, in our DFT code (744 atoms): 290 s on one H100.", "a search of a defect's sites and shapes, with the learned potential PET-OMat, 2 runs (288 to 744 atoms): 91 to 165 s each on 16 vCPUs (AMD EPYC 9755).", "PBEsol relaxation of the defect in the dipole's cell, with a search for lower electronic states, in our DFT code, 6 runs (744 atoms): 201 to 240 s each on one H100.", "PBEsol single point of the host alone in the dipole's cell, on a finer mesh, in our DFT code (744 atoms): 51 s on one H100.", "PBEsol single point of the defect in the dipole's cell, on a finer mesh, in our DFT code, 2 runs (744 atoms): 55 to 66 s each on one H100.", "r²SCAN single point of the defect in the dipole's cell, with a search for lower electronic states, in our DFT code (744 atoms): 246 s on one H100.", "r²SCAN single point of the host alone in the dipole's cell, with a search for lower electronic states, in our DFT code (744 atoms): 395 s on one H100.", "RPBE single point of the defect in the dipole's cell, with a search for lower electronic states, in our DFT code (744 atoms): 188 s on one H100.", "RPBE single point of the host alone in the dipole's cell, with a search for lower electronic states, in our DFT code (744 atoms): 213 s on one H100.", "PBEsol relaxation of the host alone in the perfect supercell, with a search for lower electronic states, in our DFT code (288 atoms): 32 s on one H100.", "PBEsol relaxation of the defect in the perfect supercell, with a search for lower electronic states, in our DFT code (288 atoms): 42 s on one H100.", "PBEsol single point of the host alone in the perfect supercell, on a finer mesh, in our DFT code (288 atoms): 36 s on one H100.", "PBEsol single point of the defect in the perfect supercell, on a finer mesh, in our DFT code (288 atoms): 40 s on one H100.", "r²SCAN single point of the defect in the perfect supercell, with a search for lower electronic states, in our DFT code (288 atoms): 41 s on one H100.", "r²SCAN single point of the host alone in the perfect supercell, with a search for lower electronic states, in our DFT code (288 atoms): 52 s on one H100.", "RPBE single point of the defect in the perfect supercell, with a search for lower electronic states, in our DFT code (288 atoms): 27 s on one H100.", "RPBE single point of the host alone in the perfect supercell, with a search for lower electronic states, in our DFT code (288 atoms): 32 s on one H100."]}